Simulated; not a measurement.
{"formula": "La5IrGe2", "space_group": "Pnma", "property": "magnetic ground state among collinear orders", "method": {"name": "r²SCAN", "program": "dft", "known_error": "On metals with no moment on V to Ni or in an f shell in our tests, it told rightly whether a magnet has a net moment or is an antiferromagnet in 4 of 7, gave moments to 7 of 18 that have no magnetic order, and made weak magnets' moments several times too large. Its competing phases and elements may have used any of our builds. Put on one zero, their energies agreed within 0.13 meV per atom in nine of ten, but about one magnetic run in fifty ended in another state."}, "notes": ["The values with spin–orbit coupling rest on a further run, with no atom moved and the spins started along c. All the others leave it out."], "caution": "Some of these results are doubtful; see the notes after them.", "values": {"magnetic_order": "ferromagnetic", "kind_of_order_is_decided_in_this_method": false, "net_moment_μB_per_formula_unit": 0.18, "magnetisation_T": 0.009, "spin_polarisation_at_fermi_level_percent": -2, "with_spin_orbit": {"net_spin_moment_μB_per_formula_unit": 0.22}, "without_it_on_the_same_k_points": {"net_spin_moment_μB_per_formula_unit": 0.21}}, "structure": {"cell": {"a": 12.734, "b": 8.982, "c": 8.195}, "sites": [["La", "4c", 0.0004, 0.25, 0.0412], ["La", "4c", 0.215, 0.25, 0.3259], ["La", "4c", 0.293, 0.25, 0.846], ["La", "8d", 0.0706, 0.03, 0.6783], ["Ir", "4c", 0.4846, 0.25, 0.0664], ["Ge", "8d", 0.1716, 0.5056, 0.0542]], "relaxed_in": "r²SCAN", "starting_structure": "a guess, made by putting other elements into another crystal's structure, and relaxing or resizing it with learned potentials"}, "ground_state": {"method": "r²SCAN", "program": "dft", "energy_above_hull_meV_per_atom": 0}, "notes_on_the_results": {"notes": ["The polarisation is averaged over about 0.1 eV, and is negative since it favours the minority spin.", "The magnetic order is undecided, since a rougher run with opposed spins, which are slight within the atomic spheres, ended near or below parallel spins and wasn't followed up. The values are for the lowest of the other states. The moment lies between the atoms. DFT often gives a metal weak moments that the real one lacks, so this one's may not be real.", "No state is clearly lower than this one, of those found from 11 collinear starts. One rougher run, whose opposed spins are slight within the atomic spheres, ended 0.1 meV per magnetic atom below parallel spins, and isn't counted among the other states. The atoms that count as magnetic here are 4/5 of the La."]}}